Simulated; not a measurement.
{"series": "Pairs of Si on a site of Ga with a defect on a site of Ga in zinc-blende GaAs, at the charge -1", "what_changes": "the partner", "about": "These values are gathered from the members' own records, and the series may have further members that aren't given here. A pair of members is compared in the methods that have both. The methods disagree on it if two put it in opposite orders, each by more than any stated margin, and it's otherwise too close to tell if one is within that margin. Signs are counted likewise. A percentage is null where the mean size is within the margin. Agreement between methods doesn't show that they're right.", "quantities": [{"quantity": "the relaxation volume with the Fermi level tied to the valence band's edge, in Å³", "methods_and_checks": ["Plane-wave PAW DFT, from supercells' stresses, with each method on its own lattice. Against measurements, and as a share of their mean size, HSE06 missed the volumes of 12 dopants in Si, Ge, GaAs and diamond by 20% on average, the pressure shifts of 16 levels in Si, Ge, GaAs and InP by 19%, and the traceless dipoles of 6 defects in Si and diamond by 26%, with every clear sign right. Most of those levels' shifts are largely the band's own. No other host was checked, and so no oxide or nitride."], "members": [{"member": "Cu on a site of Ga", "HSE06": -8.5, "DD-r²SCAN": -8.3, "r²SCAN": -8.7}, {"member": "a vacancy of Ga", "HSE06": -18.0, "DD-r²SCAN": -16.8, "r²SCAN": -18.1}], "agreement": {"margin": 0.7, "all methods": {"on_each_member's_sign": {"agree": 2, "disagree": 0}, "on_each_pair's_order": {"agree": 1, "disagree": 0}}, "DD-r²SCAN against HSE06": {"on_each_member's_sign": {"agree": 2, "disagree": 0}, "on_each_pair's_order": {"agree": 1, "disagree": 0}, "mean_difference": 0.7, "mean_absolute_difference_as_percent_of_the_mean_size": 5.3, "mean_absolute_difference_in_changes_between_members_as_percent_of_their_mean_size": 10.5}, "r²SCAN against HSE06": {"on_each_member's_sign": {"agree": 2, "disagree": 0}, "on_each_pair's_order": {"agree": 1, "disagree": 0}, "mean_difference": -0.15, "mean_absolute_difference_as_percent_of_the_mean_size": 1.1, "mean_absolute_difference_in_changes_between_members_as_percent_of_their_mean_size": 1.1}}}]}